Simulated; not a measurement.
{"title": "Mg dissolved in TaC", "series": ["Guests in TaC, between the sites", "Guests in TaC, on the Ta site", "Mg in conducting carbides, between the sites", "Mg in conducting carbides, on a metal's site"], "method": "Plane-wave PAW DFT in our DFT code, in a neutral periodic cell of the ideal crystal, of fixed size, at 0 K, with no zero-point energy or spin–orbit coupling. The learned potential PET-OMat-S 1.0 proposed starting structures, and gives none of the values. r²SCAN relaxed them with quicker settings: a 2×2×2 k-mesh, a smearing of 0.2 eV, coarser grids, larger cores for a host's late metals, and plane waves that fade out around 390 eV. r²SCAN's energies are single points at those structures, on a 5×5×5 mesh (interpolated from a coarser one) with that cutoff at 390 eV and a search for lower electronic and magnetic states, and are extrapolated from a smearing of 0.1 eV to none. PBEsol, RPBE and optB86b-vdW gave single points on the coarse mesh, with spin only where r²SCAN has moments and with those structures stretched to each one's own lattice, and take r²SCAN's correction for the mesh. Tantalum has 13 valence electrons.", "definitions": "A solution energy is that of putting one guest atom in the crystal, and is positive where that costs energy. The guest comes from hexagonal close-packed Mg. A removed host atom goes to a reservoir at either of two limits. Each is where the host meets that pure element (body-centred cubic Ta; diamond) or, if that comes first, where the other element's vacancies cost nothing. Each method has its own limits, which are named as in r²SCAN. These are outer bounds, which ignore antisites, the host's other compounds and any that the guest would form. A relaxation volume is by how much the defect would swell a free crystal, from the cell's pressure. The strain energy is roughly what that swelling would take off the solution energy, and hasn't been taken off. A route's highest saddle includes the making of any vacancy, and so is its activation energy in equilibrium, along its easiest direction. Routes and sites that aren't listed aren't compared, and may be lower.", "known_errors": "These solution energies haven't been checked against measurements. Interstitials' barriers in compounds haven't been checked against measurements. In tests, a final mesh 1.6 times as dense moved 9 solution energies by 0.03 eV on average (0.9% of their size, and 0.06 eV at most). Cells of twice the size moved 15 solution energies by 0.05 eV on average (1.4% of their size, and 0.19 eV at most). VASP in our DFT code's place moved 9 solution energies by 0.01 eV on average (0.3% of their size, and 0.03 eV at most).", "host": {"name": "TaC", "structure": "rock salt", "space_group": "Fm-3m (225)", "r²SCAN lattice constants, Å": [4.462, 4.462, 4.462], "r²SCAN bulk modulus, GPa": 336, "supercell": "128 sites, at least 12.62 Å from their images", "formation energy, eV per atom": {"r²SCAN": -0.74, "PBEsol": -0.68, "RPBE": -0.65, "optB86b-vdW": -0.7}, "r²SCAN mean Bader charges, e": {"Ta": 2.01, "C": -2.01}, "r²SCAN chemical potentials, in eV from the pure elements'": {"Ta-rich (where C vacancies cost nothing)": {"Ta": -0.85, "C": -0.63}, "C-rich": {"Ta": -1.48, "C": 0.0}}}, "sites": {"on the Ta site": {"solution energy, eV": {"against pure Ta": {"r²SCAN": 1.13, "PBEsol": 1.6, "RPBE": 1.32, "optB86b-vdW": 1.36}, "Ta-rich (where C vacancies cost nothing)": {"r²SCAN": 0.28, "PBEsol": 0.66, "RPBE": 0.44, "optB86b-vdW": 0.56}, "C-rich": {"r²SCAN": -0.35, "PBEsol": 0.23, "RPBE": 0.02, "optB86b-vdW": -0.03}}, "agreement": "r²SCAN, PBEsol, RPBE and optB86b-vdW put its value against pure Ta from 1.13 to 1.60 eV, a spread of 42% of r²SCAN's value.", "in r²SCAN": {"guest's nearest atoms' distances, Å": {"C": [2.26, 2.26, 2.26, 2.26, 2.26, 2.26]}, "guest's Bader charge, e": 1.71, "guest's Bader volume, Å³": 4.5, "guest's moment, μB": 0.0, "relaxation volume, Å³": -0.2, "those distances in the perfect crystal, Å": {"C": [2.23, 2.23, 2.23, 2.23, 2.23, 2.23]}, "guest's distance from the site, Å": 0.0, "largest move of a host atom, Å": 0.04, "strain energy of the fixed cell, eV": 0.0, "atoms around the guest (x y z from it, Å)": "C 0.00 0.00 -2.26; C 0.00 -2.26 0.00; C 0.00 0.00 2.26; C 2.26 0.00 0.00; C 0.00 2.26 0.00; C -2.26 0.00 0.00; Ta 2.21 0.00 2.21; Ta 0.00 2.22 2.21; Ta 0.00 -2.21 -2.22; Ta -2.21 0.00 -2.21; Ta 2.21 2.22 0.00; Ta -2.22 -2.21 0.00; Ta 2.22 0.00 -2.22; Ta 0.00 2.22 -2.22; Ta -2.22 2.22 0.00; Ta -2.22 0.00 2.22; Ta 0.00 -2.22 2.22; Ta 2.22 -2.22 0.00"}}, "added, as an interstitial": {"solution energy, eV": {"r²SCAN": 9.72, "PBEsol": 9.96, "RPBE": 9.73, "optB86b-vdW": 9.64}, "agreement": "r²SCAN, PBEsol, RPBE and optB86b-vdW put it from 9.64 to 9.96 eV, a spread of 3% of r²SCAN's value.", "in r²SCAN": {"form": "The guest lies off the sites, 1.93 Å from the nearest.", "guest's nearest atoms' distances, Å": {"C": [1.99, 1.99, 1.99, 1.99], "Ta": [2.34, 2.34, 2.34, 2.34]}, "guest's Bader charge, e": 1.55, "guest's Bader volume, Å³": 3.7, "guest's moment, μB": 0.0, "relaxation volume, Å³": 18.9, "atoms around the guest (x y z from it, Å)": "C -1.15 -1.15 -1.15; C -1.15 1.15 1.15; C 1.15 1.15 -1.15; C 1.15 -1.15 1.15; Ta 1.35 1.35 1.35; Ta -1.35 1.35 -1.35; Ta -1.35 -1.35 1.35; Ta 1.35 -1.35 -1.35", "strain energy of the fixed cell, eV": 0.26}}}, "compared": {"Ta-rich (where C vacancies cost nothing)": {"lowest of these sites": {"r²SCAN": "Ta site", "PBEsol": "Ta site", "RPBE": "Ta site", "optB86b-vdW": "Ta site"}, "each route's highest saddle over the guest on its lowest site, eV": {"as an interstitial": {"r²SCAN": 11.13, "PBEsol": 10.98, "RPBE": 10.88, "optB86b-vdW": 10.76}}}, "C-rich": {"lowest of these sites": {"r²SCAN": "Ta site", "PBEsol": "Ta site", "RPBE": "Ta site", "optB86b-vdW": "Ta site"}, "each route's highest saddle over the guest on its lowest site, eV": {"as an interstitial": {"r²SCAN": 11.76, "PBEsol": 11.4, "RPBE": 11.3, "optB86b-vdW": 11.35}}}}, "run_times": ["r²SCAN relaxation of the perfect supercell, in our DFT code (128 atoms): 65 s on 16 vCPUs (AMD EPYC).", "r²SCAN single points at the full cutoff, on the fine mesh with a search for lower electronic states, and on the coarse mesh, in our DFT code (128 atoms): 639 s on 16 vCPUs (AMD EPYC).", "single points in PBEsol, RPBE, optB86b-vdW, in our DFT code (128 atoms): 100 s on 8 vCPUs (AMD EPYC).", "relaxations of a reference crystal or molecule in each functional, in our DFT code, 8 runs (1 to 8 atoms): 4 to 13 s each on 8 vCPUs (AMD EPYC).", "a search for single sites' forms with the learned potential PET-OMat-S 1.0, which only proposes structures (128 atoms): 76 s on 4 vCPUs (Intel Xeon).", "r²SCAN relaxations of one site, in our DFT code (128 atoms): 75 s on 8 vCPUs (AMD EPYC).", "r²SCAN single points at the full cutoff, on the fine mesh with a search for lower electronic states, and on the coarse mesh, in our DFT code, 3 runs (128 to 129 atoms): 30 to 35 s each on one H100.", "single points in PBEsol, RPBE, optB86b-vdW, in our DFT code, 2 runs (128 to 129 atoms): 12 to 16 s each on one H100.", "a search for forms and paths with the learned potential PET-OMat-S 1.0, which only proposes structures (129 atoms): 534 s on 8 vCPUs (AMD EPYC).", "a stretch of the search for the lowest path, which is many r²SCAN relaxations and elastic bands, in our DFT code (129 atoms): 53 s on one H100."]}